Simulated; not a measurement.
{"material": "Cmc2₁ HfGeTe₄(010) on F-43m BP(110)", "family": "junctions of semiconductors and insulators", "design": {"substrate": "BP", "film": "HfGeTe4", "fit": 1}, "method": "One abrupt interface between two stoichiometric slabs in vacuum, at 0 K, with the film strained to the substrate. Indices are on the axes of each space group's standard setting. Each crystal was relaxed beforehand in r²SCAN+rVV10 in VASP. The learned potential PET-MAD ranked its faces and endings, and with D3 chose the arrangement, and but for magnetic metals and some other magnets set the film's thinning and inner displacements and each slab's far face, which DFT holds as they are. r²SCAN+rVV10 in our DFT code (PAW, 480 eV, dipole correction) relaxed up to 6 Å on each side of the interface, and the same atoms of each slab alone, for up to three pairs of endings. The values are those of the pair with the highest work of separation less the cost of its two cuts, which is the potential's less what the bare slabs gain in DFT. Band edges are those of the unstrained bulk crystals in HSE06, plus any spin–orbit shift from r²SCAN in VASP, lined up by the atoms' potentials in each slab's middle, and followed to the interface along any field there.", "check_against_measurements": {"summary": "The valence offsets were compared with published measurements on 103 pairs, whatever face was measured, and the conduction offsets on 40, many of them derived from measured gaps. They were 0.91 and 0.93 eV off (root mean square). Half of the valence offsets were within 0.38 eV, but 19 missed by over 1 eV, and the worst by 3.9 eV. Sorted afterwards, those with a face that is said to be made neutral by a partly filled plane, or with a warning of a field, did no better than predicting no change, and those with a gap of over 6 eV were about 1.2 eV off. The work and the dipole are unchecked. About a fifth of the library was added after this comparison: most of its magnets, ordered alloys and semimetals, every crystal of over 24 atoms, and those with Pr, Nd or a noble gas.", "properties": {"valence offset": {"bar": "missed, with a mean error in a change of 0.92 eV, against a bar of 0.35 and 1.76 for predicting no change", "least_change_taken_as_resolved": "0.95 eV"}, "conduction offset": {"bar": "missed, with a mean error in a change of 0.70 eV, against a bar of 0.35 and 1.42 for predicting no change", "least_change_taken_as_resolved": "0.95 eV"}}}, "known_limit": "Our DFT code often warns that a k-mesh, which is shifted off Γ, lacks the crystal's symmetry. For 107 bulk crystals with that warning, the HSE06 gaps were within 0.1 eV of VASP's. Its effect on the slabs is untested.", "warnings": ["Spin–orbit coupling may close or invert HfGeTe₄'s gap, which these edges don't allow for, so they may be out by a few tenths of an eV.", "Nothing tests how far the two crystals would react in time, or whether this interface could be grown. Other faces, endings or oxygen contents can give very different values."], "caution": "Some of these results are doubtful; see the notes after them.", "substrate": {"formula": "BP", "space_group": "F-43m", "lattice_lengths_A": [4.527, 4.527, 4.527], "face": "(110)", "cells_in_the_ending": 1, "outer_planes_before_relaxing": "BP, BP at 1.6 Å", "on_the_relaxed_bare_face": "each element's outermost atom lies at a depth of 0.0 Å for P and 0.5 Å for B", "hse06_gap_eV": 1.95, "r2scan_rvv10_gap_without_spin_orbit_coupling_eV": 1.38, "spin_orbit_coupling_included": false, "bare_ionisation_energy_eV": 6.09, "bare_electron_affinity_eV": 4.14}, "film": {"formula": "HfGeTe4", "space_group": "Cmc2_1", "lattice_lengths_A": [3.98, 16.195, 11.036], "face": "(010)", "cells_in_the_ending": 1, "outer_planes_before_relaxing": "Te, Te at 1.3 Å, Te at 1.6 Å, Hf at 2.2 Å", "on_the_relaxed_bare_face": "each element's outermost atom lies at a depth of 0.0 Å for Te, 2.1 Å for Hf and 3.4 Å for Ge", "note": "The lattice lengths are the unstrained crystal's, and the bare levels the strained film's.", "hse06_gap_eV": 0.65, "r2scan_rvv10_gap_without_spin_orbit_coupling_eV": 0.48, "spin_orbit_coupling_included": true, "bare_ionisation_energy_eV": 4.64, "bare_electron_affinity_eV": 3.99}, "fit": "2 cells of HfGeTe₄(010) on 6 of BP(110), with [100] along [1-1-1], in 86.9 Å² and 240 atoms; the film is strained by +0.5% and −1.5% in the plane and +0.6% along its normal", "values": {"valence_offset_eV": 0.71, "conduction_offset_eV": -0.59, "work_of_separation_J_per_m2": 0.3, "shortest_distance_across_A": 2.36, "interface_dipole_eV": -0.74, "alignment": "straddling (type I), with the lower conduction edge in HfGeTe₄ and the higher valence edge in HfGeTe₄"}, "standard_errors": {}, "definitions": {"valence_offset_eV": "The film's valence edge less the substrate's.", "conduction_offset_eV": "The film's conduction edge less the substrate's.", "work_of_separation_J_per_m2": "The energy to part the interface into two relaxed slabs, with the film still strained.", "shortest_distance_across_A": "The shortest distance between an atom of the substrate and one of the film.", "interface_dipole_eV": "How far joining raises the film's levels against the substrate's, from where a common vacuum level puts them."}, "search": ["the learned potential PET-MAD, with D3's dispersion, relaxed 32 placings, and has a work of separation of 0.28 J/m² for this one", "BP ends, before relaxing and in one cell of its face, in BP, BP at 1.6 Å", "HfGeTe₄ ends, before relaxing and in one cell of its face, in Te, Te at 1.3 Å, Te at 1.6 Å, Hf at 2.2 Å"], "other_endings": [], "bonding": "shortest distance across 2.36 Å (Te–B, the film's atom first); contacts within 1.17 times their covalent radii and 0.7 Å of both atoms' shortest: Te–B 2.3 per nm² at 2.36–2.42 Å, Te–P 1.2 per nm² at 2.59 Å", "structure": {"cell_A": [[6.402, 4.527, 0.0], [-6.402, 9.054, 0.0], [0.0, 0.0, 60.48]], "symbols": "B P B P B P B P B P B P B P B P B P B P B P B P B P B P B P B P B P B P B P B P B P B P B P B P B P B P B P B P B P B P B P B P B P B P B P B P B P B P B P B P B P B P B P B P B P B P B P B P B P B P B P B P B P B P B P B P B P B P B P B P B P B P B P B P B P B P B P B P B P B P B P B P B P B P B P B P B P B P B P B P B P B P B P B P Te Te Te Hf Te Ge Ge Te Hf Te Te Te Te Te Te Hf Te Ge Ge Te Hf Te Te Te Te Te Te Hf Te Ge Ge Te Hf Te Te Te Te Te Te Hf Te Ge Ge Te Hf Te Te Te Te Te Te Hf Te Ge Ge Te Hf Te Te Te Te Te Te Hf Te Ge Ge Te Hf Te Te Te", "substrate_atoms": 168, "positions_from_the_learned_potential_A": [[-1.6, 6.56, 7.33], [-3.2, 5.61, 6.86], [-3.2, 4.53, 8.58], [-1.6, 7.95, 8.6], [-1.6, 6.79, 10.21], [-3.2, 5.66, 10.2], [-3.2, 4.53, 11.8], [-1.6, 7.92, 11.8], [-1.6, 6.79, 13.4], [-3.2, 5.66, 13.4], [-3.2, 4.53, 15.0], [-1.6, 7.92, 15.0], [-1.6, 6.79, 16.6], [-3.2, 5.66, 16.6], [-3.2, 4.53, 18.2], [-1.6, 7.92, 18.2], [-1.6, 6.79, 19.8], [-3.2, 5.66, 19.8], [-3.2, 4.53, 21.4], [-1.6, 7.92, 21.4], [-1.6, 6.79, 23.0], [-3.2, 5.66, 23.0], [3.2, 9.04, 24.58], [-1.61, 7.92, 24.6], [-1.6, 6.78, 26.2], [-3.19, 5.67, 26.18], [3.19, 8.83, 27.48], [-1.58, 7.84, 27.9], [-1.6, 11.08, 7.33], [-3.2, 10.14, 6.86], [-3.2, 9.06, 8.58], [4.8, 3.43, 8.6], [-1.6, 11.32, 10.21], [-3.2, 10.18, 10.2], [-3.2, 9.05, 11.8], [-1.6, 12.45, 11.8], [-1.6, 11.32, 13.4], [-3.2, 10.19, 13.4], [-3.2, 9.05, 15.0], [4.8, 3.4, 15.0], [-1.6, 11.32, 16.6], [-3.2, 10.19, 16.6], [-3.2, 9.05, 18.2], [4.8, 3.4, 18.2], [-1.6, 11.32, 19.8], [-3.2, 10.19, 19.8], [-3.2, 9.05, 21.4], [4.8, 3.4, 21.4], [-1.6, 11.32, 23.01], [-3.2, 10.19, 23.0], [-3.2, 9.05, 24.6], [4.8, 3.4, 24.61], [-1.6, 11.32, 26.22], [-3.2, 10.22, 26.22], [-3.16, 8.81, 27.49], [4.77, 3.47, 27.82], [1.6, 2.03, 7.33], [0.0, 1.09, 6.86], [0.0, 0.0, 8.58], [1.6, 3.43, 8.6], [1.6, 2.26, 10.21], [0.0, 1.13, 10.2], [0.0, 0.0, 11.8], [1.6, 3.4, 11.8], [1.6, 2.26, 13.4], [-0.0, 1.13, 13.4], [0.0, 0.0, 15.0], [1.6, 3.4, 15.0], [1.6, 2.26, 16.6], [-0.0, 1.13, 16.6], [0.0, 0.0, 18.2], [1.6, 3.4, 18.2], [1.6, 2.26, 19.8], [-0.0, 1.13, 19.8], [0.0, 0.0, 21.4], [1.6, 3.4, 21.4], [1.6, 2.26, 23.01], [0.0, 1.13, 23.01], [0.0, 0.0, 24.62], [1.6, 3.39, 24.61], [1.6, 2.28, 26.23], [0.0, 1.15, 26.23], [-6.33, 8.97, 27.72], [1.58, 3.39, 27.94], [1.6, 6.56, 7.33], [0.0, 5.61, 6.86], [0.0, 4.53, 8.58], [1.6, 7.95, 8.6], [1.6, 6.79, 10.21], [0.0, 5.66, 10.2], [-0.0, 4.53, 11.8], [1.6, 7.92, 11.8], [1.6, 6.79, 13.4], [-0.0, 5.66, 13.4], [-0.0, 4.53, 15.0], [1.6, 7.92, 15.0], [1.6, 6.79, 16.6], [-0.0, 5.66, 16.6], [-0.0, 4.53, 18.2], [1.6, 7.92, 18.2], [1.6, 6.79, 19.8], [-0.0, 5.66, 19.8], [-0.0, 4.53, 21.4], [1.6, 7.92, 21.4], [1.6, 6.79, 23.01], [-0.0, 5.66, 23.0], [0.0, 4.52, 24.59], [1.59, 7.92, 24.61], [1.59, 6.82, 26.23], [-0.0, 5.69, 26.19], [-0.02, 4.32, 27.48], [1.6, 7.89, 27.96], [1.6, 11.08, 7.33], [0.0, 10.14, 6.86], [0.0, 9.06, 8.58], [-4.8, 7.95, 8.6], [1.6, 11.32, 10.21], [0.0, 10.18, 10.2], [-0.0, 9.05, 11.8], [-4.8, 7.92, 11.8], [1.6, 11.32, 13.4], [0.0, 10.19, 13.4], [-0.0, 9.05, 15.0], [-4.8, 7.92, 15.0], [-4.8, 6.79, 16.6], [0.0, 10.19, 16.6], [-0.0, 9.05, 18.2], [-4.8, 7.92, 18.2], [1.6, 11.32, 19.8], [0.0, 10.19, 19.8], [-0.0, 9.05, 21.4], [-4.8, 7.92, 21.4], [-4.8, 6.79, 23.0], [-0.0, 10.19, 23.0], [-0.01, 9.05, 24.59], [-4.8, 7.92, 24.6], [1.61, 11.27, 26.18], [-0.01, 10.2, 26.21], [-0.0, 8.82, 27.5], [-4.76, 7.81, 27.83], [4.8, 6.56, 7.33], [3.2, 5.61, 6.86], [3.2, 4.53, 8.58], [-1.6, 3.43, 8.6], [4.8, 6.79, 10.21], [3.2, 5.66, 10.2], [3.2, 4.53, 11.8], [-1.6, 3.4, 11.8], [-1.6, 2.26, 13.4], [3.2, 5.66, 13.4], [3.2, 4.53, 15.0], [-1.6, 3.4, 15.0], [-1.6, 2.26, 16.6], [3.2, 5.66, 16.6], [3.2, 4.53, 18.2], [-1.6, 3.4, 18.2], [-1.6, 2.26, 19.8], [3.2, 5.66, 19.8], [3.2, 4.53, 21.4], [-1.6, 3.4, 21.4], [-1.6, 2.26, 23.01], [3.2, 5.66, 23.0], [3.2, 4.53, 24.6], [-1.59, 3.39, 24.6], [-1.6, 2.28, 26.23], [3.19, 5.71, 26.2], [3.13, 4.37, 27.52], [-1.61, 3.37, 27.93], [2.61, 8.31, 53.62], [1.2, 10.31, 52.38], [-0.65, 2.73, 52.05], [-2.41, 5.22, 51.48], [-5.11, 9.02, 50.36], [4.39, 5.79, 50.27], [-3.62, 6.92, 49.58], [2.9, 7.9, 49.47], [2.4, 1.81, 48.35], [-2.26, 8.4, 47.82], [-0.39, 2.4, 47.51], [-5.43, 9.48, 46.17], [-2.23, 4.96, 45.55], [-3.6, 6.92, 44.21], [4.14, 6.14, 43.9], [2.4, 8.6, 43.37], [-3.52, 10.17, 42.22], [-0.41, 2.41, 42.13], [1.18, 10.33, 41.44], [-1.91, 4.51, 41.35], [0.8, 0.67, 40.2], [-3.86, 7.26, 39.67], [1.21, 3.53, 39.36], [-0.63, 12.88, 38.03], [2.57, 8.35, 37.4], [1.2, 10.32, 36.06], [-0.66, 2.74, 35.76], [-2.39, 5.21, 35.24], [-5.16, 9.11, 34.01], [4.35, 5.78, 33.95], [-3.64, 6.96, 33.41], [2.89, 7.92, 33.23], [2.45, 1.89, 31.96], [-2.25, 8.34, 31.56], [-0.44, 2.46, 31.34], [-5.67, 9.54, 29.9], [-0.6, 6.04, 53.62], [-2.0, 8.05, 52.38], [2.56, 4.99, 52.05], [0.79, 7.48, 51.48], [-1.91, 11.29, 50.36], [1.19, 3.52, 50.27], [-0.42, 9.19, 49.58], [-0.3, 5.63, 49.47], [5.6, 4.07, 48.35], [0.94, 10.66, 47.82], [2.81, 4.67, 47.51], [-2.23, 11.74, 46.17], [0.97, 7.22, 45.55], [-0.4, 9.19, 44.21], [0.94, 3.88, 43.9], [-0.81, 6.34, 43.37], [-0.32, 12.43, 42.22], [2.79, 4.68, 42.13], [-2.02, 8.07, 41.44], [1.29, 6.77, 41.35], [4.0, 2.94, 40.2], [-0.66, 9.53, 39.67], [4.41, 5.8, 39.36], [-3.83, 10.61, 38.03], [-0.63, 6.09, 37.4], [-2.0, 8.05, 36.06], [2.54, 5.01, 35.76], [0.8, 7.46, 35.22], [-1.94, 11.25, 34.08], [1.21, 3.56, 33.94], [-0.4, 9.18, 33.32], [-0.32, 5.65, 33.22], [5.51, 3.99, 32.05], [1.05, 10.64, 31.59], [2.85, 4.64, 31.29], [-1.77, 10.96, 29.8]], "relaxed_positions_A": [[-1.6, 6.56, 7.33], [-3.2, 5.61, 6.86], [-3.2, 4.53, 8.58], [-1.6, 7.95, 8.6], [-1.6, 6.79, 10.21], [-3.2, 5.66, 10.2], [-3.2, 4.53, 11.8], [-1.6, 7.92, 11.8], [-1.6, 6.79, 13.4], [-3.2, 5.66, 13.4], [-3.2, 4.53, 15.0], [-1.6, 7.92, 15.0], [-1.6, 6.79, 16.6], [-3.2, 5.66, 16.6], [-3.2, 4.53, 18.2], [-1.6, 7.92, 18.2], [-1.6, 6.79, 19.8], [-3.2, 5.66, 19.8], [-3.2, 4.53, 21.4], [-1.6, 7.92, 21.4], [-1.59, 6.79, 23.0], [-3.19, 5.66, 23.0], [3.21, 9.04, 24.6], [-1.59, 7.92, 24.61], [-1.58, 6.78, 26.18], [-3.18, 5.68, 26.2], [3.21, 8.81, 27.47], [-1.55, 7.79, 27.87], [-1.6, 11.08, 7.33], [-3.2, 10.14, 6.86], [-3.2, 9.06, 8.58], [4.8, 3.43, 8.6], [-1.6, 11.32, 10.21], [-3.2, 10.18, 10.2], [-3.2, 9.05, 11.8], [-1.6, 12.45, 11.8], [-1.6, 11.32, 13.4], [-3.2, 10.19, 13.4], [-3.2, 9.05, 15.0], [4.8, 3.4, 15.0], [-1.6, 11.32, 16.6], [-3.2, 10.19, 16.6], [-3.2, 9.05, 18.2], [4.8, 3.4, 18.2], [-1.6, 11.32, 19.8], [-3.2, 10.19, 19.8], [-3.2, 9.05, 21.4], [4.8, 3.4, 21.4], [-1.59, 11.32, 23.0], [-3.2, 10.18, 23.0], [-3.19, 9.05, 24.6], [4.81, 3.4, 24.6], [-1.6, 11.31, 26.17], [-3.18, 10.17, 26.21], [-3.07, 9.02, 27.75], [4.75, 3.39, 27.8], [1.6, 2.03, 7.33], [0.0, 1.09, 6.86], [0.0, 0.0, 8.58], [1.6, 3.43, 8.6], [1.6, 2.26, 10.21], [0.0, 1.13, 10.2], [0.0, 0.0, 11.8], [1.6, 3.4, 11.8], [1.6, 2.26, 13.4], [0.0, 1.13, 13.4], [0.0, 0.0, 15.0], [1.6, 3.4, 15.0], [1.6, 2.26, 16.6], [0.0, 1.13, 16.6], [0.0, 0.0, 18.2], [1.6, 3.4, 18.2], [1.6, 2.26, 19.8], [0.0, 1.13, 19.8], [0.0, 0.0, 21.4], [1.6, 3.4, 21.4], [1.61, 2.26, 23.0], [0.01, 1.13, 23.02], [0.01, -0.0, 24.62], [1.6, 3.37, 24.62], [1.61, 2.23, 26.23], [0.0, 1.11, 26.26], [-6.34, 8.91, 27.76], [1.57, 3.36, 27.94], [1.6, 6.56, 7.33], [0.0, 5.61, 6.86], [0.0, 4.53, 8.58], [1.6, 7.95, 8.6], [1.6, 6.79, 10.21], [0.0, 5.66, 10.2], [0.0, 4.53, 11.8], [1.6, 7.92, 11.8], [1.6, 6.79, 13.4], [0.0, 5.66, 13.4], [0.0, 4.53, 15.0], [1.6, 7.92, 15.0], [1.6, 6.79, 16.6], [0.0, 5.66, 16.6], [0.0, 4.53, 18.2], [1.6, 7.92, 18.2], [1.6, 6.79, 19.8], [0.0, 5.66, 19.8], [0.0, 4.53, 21.4], [1.6, 7.92, 21.4], [1.6, 6.79, 23.01], [0.0, 5.66, 23.0], [0.01, 4.51, 24.59], [1.61, 7.92, 24.61], [1.6, 6.79, 26.22], [0.0, 5.68, 26.19], [-0.02, 4.29, 27.46], [1.63, 7.85, 27.96], [1.6, 11.08, 7.33], [0.0, 10.14, 6.86], [0.0, 9.06, 8.58], [-4.8, 7.95, 8.6], [1.6, 11.32, 10.21], [0.0, 10.18, 10.2], [0.0, 9.05, 11.8], [-4.8, 7.92, 11.8], [1.6, 11.32, 13.4], [0.0, 10.19, 13.4], [0.0, 9.05, 15.0], [-4.8, 7.92, 15.0], [-4.8, 6.79, 16.6], [0.0, 10.19, 16.6], [0.0, 9.05, 18.2], [-4.8, 7.92, 18.2], [1.6, 11.32, 19.8], [0.0, 10.19, 19.8], [0.0, 9.05, 21.4], [-4.8, 7.92, 21.4], [-4.8, 6.79, 23.01], [0.01, 10.19, 23.01], [0.01, 9.06, 24.61], [-4.79, 7.92, 24.63], [1.64, 11.33, 26.24], [0.03, 10.22, 26.24], [0.03, 8.78, 27.49], [-4.7, 7.87, 27.93], [4.8, 6.56, 7.33], [3.2, 5.61, 6.86], [3.2, 4.53, 8.58], [-1.6, 3.43, 8.6], [4.8, 6.79, 10.21], [3.2, 5.66, 10.2], [3.2, 4.53, 11.8], [-1.6, 3.4, 11.8], [-1.6, 2.26, 13.4], [3.2, 5.66, 13.4], [3.2, 4.53, 15.0], [-1.6, 3.4, 15.0], [-1.6, 2.26, 16.6], [3.2, 5.66, 16.6], [3.2, 4.53, 18.2], [-1.6, 3.4, 18.2], [-1.6, 2.26, 19.8], [3.2, 5.66, 19.8], [3.2, 4.53, 21.4], [-1.6, 3.4, 21.4], [-1.6, 2.26, 23.01], [3.2, 5.66, 23.01], [3.2, 4.51, 24.6], [-1.59, 3.38, 24.62], [-1.59, 2.24, 26.23], [3.2, 5.69, 26.2], [3.13, 4.34, 27.52], [-1.6, 3.34, 27.93], [2.49, 8.39, 53.75], [1.09, 10.4, 52.5], [-0.76, 2.82, 52.17], [-2.52, 5.31, 51.6], [-5.22, 9.11, 50.49], [4.28, 5.87, 50.39], [-3.73, 7.01, 49.7], [2.79, 7.98, 49.59], [2.28, 1.89, 48.47], [-2.37, 8.48, 47.94], [-0.5, 2.49, 47.63], [-5.55, 9.57, 46.3], [-2.34, 5.04, 45.67], [-3.71, 7.01, 44.33], [4.03, 6.23, 44.03], [2.28, 8.69, 43.49], [-3.63, 10.25, 42.34], [-0.52, 2.5, 42.26], [1.07, 10.42, 41.57], [-2.03, 4.6, 41.48], [0.68, 0.76, 40.33], [-3.97, 7.35, 39.8], [1.1, 3.62, 39.49], [-0.75, 12.96, 38.15], [2.46, 8.44, 37.52], [1.09, 10.4, 36.18], [-0.77, 2.83, 35.88], [-2.51, 5.3, 35.34], [-5.18, 9.21, 34.21], [4.24, 5.92, 34.11], [-3.85, 6.99, 33.44], [2.76, 8.01, 33.33], [2.35, 1.89, 32.03], [-2.4, 8.32, 31.62], [-0.47, 2.56, 31.48], [-5.87, 9.56, 29.98], [-0.71, 6.13, 53.75], [-2.11, 8.13, 52.5], [2.44, 5.08, 52.17], [0.68, 7.57, 51.6], [-2.02, 11.38, 50.49], [1.08, 3.61, 50.39], [-0.53, 9.27, 49.7], [-0.41, 5.72, 49.59], [5.48, 4.16, 48.47], [0.83, 10.75, 47.94], [2.7, 4.75, 47.63], [-2.35, 11.83, 46.3], [0.86, 7.31, 45.67], [-0.51, 9.27, 44.33], [0.83, 3.96, 44.03], [-0.92, 6.42, 43.49], [-0.43, 12.52, 42.34], [2.68, 4.76, 42.26], [-2.13, 8.15, 41.57], [1.17, 6.86, 41.48], [3.88, 3.03, 40.33], [-0.77, 9.62, 39.8], [4.3, 5.89, 39.49], [-3.95, 10.7, 38.15], [-0.74, 6.18, 37.52], [-2.11, 8.14, 36.18], [2.43, 5.1, 35.88], [0.68, 7.56, 35.33], [-2.06, 11.34, 34.16], [1.11, 3.63, 34.07], [-0.56, 9.25, 33.37], [-0.42, 5.74, 33.33], [5.5, 4.2, 32.31], [0.76, 10.75, 31.58], [2.94, 4.58, 31.22], [-2.25, 10.53, 29.45]], "largest_force_eV_per_A": 0.018}, "notes_on_the_results": {"warnings": ["The joined cell has rearranged, moving an atom of Te in HfGeTe₄ by 1.4 Å, and another search could end elsewhere."]}, "run_times": ["structure search with the learned potential PET-MAD and D3 (240 atoms): 779 s on 16 vCPUs (AMD EPYC).", "r²SCAN+rVV10 potentials and edges of a bulk crystal in our DFT code, 2 runs (2 to 12 atoms): 6 to 13 s each on 16 vCPUs (Intel Xeon).", "HSE06 band edges of a bulk crystal in our DFT code, 2 runs (2 to 12 atoms): 7 to 47 s each on 16 vCPUs (Intel Xeon).", "r²SCAN+rVV10 relaxation of a slab in our DFT code, 3 runs (72 to 240 atoms): 126 to 1,664 s each on 16 vCPUs (Intel Xeon).", "r²SCAN+rVV10 single point of a slab in our DFT code, 3 runs (72 to 240 atoms): 79 to 695 s each on 16 vCPUs (Intel Xeon)."]}